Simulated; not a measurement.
{"formula": "LaY7O12", "space_group": "I2_12_12_1", "property": "lattice thermal conductivity", "of": {"temperature_K": 600}, "method": {"name": "the phonons' Boltzmann equation with three-phonon, four-phonon and isotope scattering, and wave-like tunnelling between branches, on forces from r²SCAN", "program": "The DFT code, phono3py 4.13 and FourPhonon 1.3, with our own scripts for the force constants", "known_error": "In our test of r²SCAN near 300 K on 44 crystals that are bonded in three dimensions, it lay typically 13% above single crystals' measured values and 50% above polycrystals', and one in ten was off by a factor of 2."}, "notes": ["La and Y are ordered here on sites with like surroundings, over which a real sample may mix them at random. The conductivity is the ordered model's. Scattering by disorder is left out, so the disordered alloy's may be several times lower, above all where it mixes unlike masses.", "The conductivity is a mean over directions, for the perfect lattice as it is at 0 K, whether or not that survives to this temperature.", "The force constants were fitted to the forces in 70 randomly displaced supercells, with Born charges found by perturbation theory with r²SCAN.", "The strongest bonds set the cubic forces' share, which says little of a loosely held atom.", "The carriers' medians are weighted by the heat that each mode carries, and that of the free path needn't be the product of the other two. These medians follow whichever modes still carry the heat, so more scattering can raise them.", "Branches are counted from the lowest at each wavevector.", "The phonons' mesh has 250 wavevectors, and a listed mode's share of the heat is that of all its equivalent wavevectors together. The modes nearest Γ also stand for the longer waves that the mesh misses, so their shares, and those of the lowest frequencies, depend on the mesh.", "Tunnelling between branches is in the conductivity, and is left out of the shares of the heat and of the medians.", "The grains' walls are taken to scatter every phonon. The values by axis within one grain have the bulk crystal's tunnelling.", "An element's sites are numbered in the order in which the structure lists them.", "Wavevectors q are in the reciprocal axes of the conventional cell.", "The remaining notes are on the crystal's structure and ground state.", "The gap in r²SCAN is typically 20 to 30% too narrow, by our tests."], "values": {"conductivity_W_per_m_K": 4.4, "conductivity_by_axis_W_per_m_K": {"a": 4.5, "b": 4.2, "c": 4.4}, "isotopically_pure_conductivity_W_per_m_K": 4.4, "conductivity_in_100_nm_grains_W_per_m_K": 3.0, "conductivity_by_axis_within_one_100_nm_grain_W_per_m_K": {"a": 3.1, "b": 2.9, "c": 3.0}, "frequency_below_which_heat_is_carried_in_100_nm_grains_cm-1": {"50%": 64, "90%": 163}, "percent_of_heat_by_the_lowest_three_branches_in_100_nm_grains": 69, "lattice_thermal_diffusivity_mm2_per_s": 1.7, "isochoric_heat_capacity_MJ_per_m3_K": 2.56, "heat_carriers": {"median_free_path_nm": 56, "median_speed_km_per_s": 3.2, "median_lifetime_ps": 14, "percent_of_heat_capacity_that_carries_half_the_heat": 0.34}, "frequency_below_which_heat_is_carried_cm-1": {"50%": 51, "90%": 124}, "percent_of_heat_by_frequency_cm-1": {"0 to 40": 37, "40 to 60": 26, "60 to 80": 16, "80 to 100": 7, "100 to 120": 3, "120 to 140": 2, "140 to 160": 2, "160 to 180": 2, "over 180": 5}, "percent_of_heat_by_branch": {"1": 29, "2": 25, "3": 27, "4": 2, "5": 2, "6": 1, "7 to 120": 15}, "modes_that_carry_the_most_heat": [{"branch": 3, "at": "q = (1/5, 0, 0)", "equivalent_wavevectors": 2, "frequency_cm-1": 40, "speed_km_per_s": 6.3, "lifetime_ps": 34, "percent_of_heat": 3.8}, {"branch": 3, "at": "q = (0, 1/5, 0)", "equivalent_wavevectors": 2, "frequency_cm-1": 40, "speed_km_per_s": 6.3, "lifetime_ps": 33, "percent_of_heat": 3.7}, {"branch": 3, "at": "q = (0, 0, 1/5)", "equivalent_wavevectors": 2, "frequency_cm-1": 40, "speed_km_per_s": 6.4, "lifetime_ps": 33, "percent_of_heat": 3.7}, {"branch": 3, "at": "q = (1/5, 1/5, 1/5)", "equivalent_wavevectors": 8, "frequency_cm-1": 71, "speed_km_per_s": 6.1, "lifetime_ps": 8.5, "percent_of_heat": 2.7}, {"branch": 3, "at": "q = (1/5, 0, 1/5)", "equivalent_wavevectors": 4, "frequency_cm-1": 58, "speed_km_per_s": 6.3, "lifetime_ps": 14, "percent_of_heat": 2.7}, {"branch": 1, "at": "q = (0, 1/5, 1/5)", "equivalent_wavevectors": 4, "frequency_cm-1": 28, "speed_km_per_s": 3.1, "lifetime_ps": 54, "percent_of_heat": 2.5}, {"branch": 1, "at": "q = (1/5, 1/5, 0)", "equivalent_wavevectors": 4, "frequency_cm-1": 27, "speed_km_per_s": 3.1, "lifetime_ps": 54, "percent_of_heat": 2.5}, {"branch": 3, "at": "q = (1/5, 1/5, 0)", "equivalent_wavevectors": 4, "frequency_cm-1": 58, "speed_km_per_s": 6.3, "lifetime_ps": 13, "percent_of_heat": 2.5}], "heat_capacity_weighted_anharmonic_linewidth_percent_of_frequency": 3.4, "cubic_forces_at_classical_thermal_displacements_percent_of_harmonic": 20, "four_phonon_percent_of_heat_carrying_phonons_scattering": 4, "tunnelling_percent_of_conductivity": 20}, "structure": {"cell": {"a": 10.697, "b": 10.707, "c": 10.721}, "sites": [["La", "4c", 0, 0.25, 0.2214], ["Y", "4a", 0.2852, 0, 0.25], ["Y", "4a", 0.7786, 0, 0.25], ["Y", "4b", 0.25, 0.214, 0], ["Y", "4b", 0.25, 0.7178, 0], ["Y", "4c", 0, 0.25, 0.7172], ["Y", "8d", 0.0025, 0.4989, 0.9955], ["O", "8d", 0.0977, 0.141, 0.869], ["O", "8d", 0.104, 0.3658, 0.3765], ["O", "8d", 0.1289, 0.4001, 0.6432], ["O", "8d", 0.1335, 0.0897, 0.134], ["O", "8d", 0.1394, 0.1305, 0.5988], ["O", "8d", 0.146, 0.3711, 0.0971]], "relaxed_in": "r²SCAN", "starting_structure": "a guess, made by putting other elements into another crystal's structure, and relaxing or resizing it with learned potentials"}, "ground_state": {"method": "r²SCAN", "program": "dft", "energy_above_hull_meV_per_atom": 13, "magnetic_order": "none"}, "notes_on_the_results": {"notes": ["The conductivity would be 4% higher without four-phonon scattering, and unchanged in the relaxation-time approximation.", "Our own correction for the longest sound waves, which phono3py's mesh samples poorly, gives 14% of the conductivity.", "Tunnelling isn't calculated again for the mean values without four-phonon scattering, with one isotope of each element and in grains, but is held at 0.87 W/(m K).", "By the fitted force constants, the lowest optical mode at Γ is 92 cm⁻¹, with 65% of its kinetic energy on La and 27% on Y (16% on Y6); and the lowest mode of the waves that double the cell, at q = (1/2, 0, 1/2), is 65 cm⁻¹, with 50% of its kinetic energy on Y (17% on Y6), 36% on La and 15% on O.", "A separate calculation of its harmonic spectrum, by frozen waves, found no imaginary mode at its own wavevectors."]}, "run_times": {"this_property": ["Drawing of randomly displaced supercells: 5 s on 4 vCPUs (AMD EPYC).", "r²SCAN single point, 74 runs: from 14 s (120 atoms, 2 k-points) to 84 s (200 atoms, 4 k-points) on 16 vCPUs (AMD EPYC), summing to 50 min.", "r²SCAN DFPT permittivity and Born charges with their ground state (40 atoms, 3×3×3 k-mesh, further k-points of its own for the field's response): 60 s on 16 vCPUs (AMD EPYC).", "phono3py and FourPhonon, phonon Boltzmann transport with three-phonon scattering and randomly sampled four-phonon processes, after a fit of force constants to given forces (40 atoms, 250 three-phonon q-points): 17 min on 16 vCPUs (Intel Xeon).", "Together these used 18 vCPU-hours."]}}